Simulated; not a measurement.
{"series": "Wet etching by HF₂⁻, with 6 further water molecules: Si(OH)₃ bound to SiH₃ through a bridge", "what_changes": "the bridge", "about": "These values are gathered from the members' own records, and the series may have further members that aren't given here. A pair of members is compared in the methods that have both. The methods disagree on it if two put it in opposite orders, each by more than any stated margin, and it's otherwise too close to tell if one is within that margin. Signs are counted likewise. A percentage is null where the mean size is within the margin. Agreement between methods doesn't show that they're right.", "quantities": [{"quantity": "the free-energy barrier at 25 °C, in kJ/mol, as the largest rise from the separate reactants, their complex or an intermediate", "methods_and_checks": ["Each cluster is a free molecule, whose name gives the bond that breaks after a dash, or as atoms 1 and 2 of its SMILES, and one step's rate isn't a film's etch rate. The functionals' values are def2-TZVPD single points by PySCF 2.15.1, in SMD water unless another continuum is named, on B3LYP-D4's structures, which a learned potential proposed, and with B3LYP-D4's vibrations. Any CCSD(T) is Psi4 1.11's DLPNO, with MP2's correction to the basis limit and ωB97M-V's solvation. The separate reactants are the cluster alone, and the etchant with its waters, each at 1 mol/L but for water, which is pure. Every method's barrier is along the path whose top is the lowest found by ωB97M-V, though it may start from a minimum beside that path, and every method's highest free energy is on that same path, which needn't be the lowest by the other methods. These calculations missed their check against measurements. ωB97M-V's barriers are 13 kJ/mol (17%) off on average for molecules in water, and order 49 of 53 clearly different pairs rightly, but its differences are about as far off as the measured ones are large. Against films' etch rates it's 27 kJ/mol (30%) off for Si, Ge and their compounds, and 44 (54%) too low for metals' oxides. It orders only 24 of 35 clear pairs of films rightly, and wrongly makes nitride faster than silica in dilute HF, and Ge slower than Si in H₂O₂."], "members": [{"member": "Si(OH)₃–OSiH₃", "note": "Associative.", "ωB97M-V": 56.1, "PBE0-D3(BJ)": 54.6, "r²SCAN-D4": 45.8, "LC-ωPBE-D3(BJ)": 58.1, "ωB97M-V in C-PCM": 60.8}, {"member": "Si(OH)₃–NHSiH₃", "note": "Associative.", "ωB97M-V": 54.4, "PBE0-D3(BJ)": 55.0, "r²SCAN-D4": 46.0, "LC-ωPBE-D3(BJ)": 54.7, "ωB97M-V in C-PCM": 59.6}, {"member": "Si(OH)₃–CH₂SiH₃", "note": "Associative.", "ωB97M-V": 151.1, "PBE0-D3(BJ)": 143.7, "r²SCAN-D4": 139.6, "LC-ωPBE-D3(BJ)": 162.7, "ωB97M-V in C-PCM": 146.5}], "agreement": {"margin": 4.0, "all methods": {"on_each_member's_sign": {"agree": 3, "disagree": 0}, "on_each_pair's_order": {"agree": 2, "disagree": 0, "too_close_to_tell": 1}}, "PBE0-D3(BJ) against ωB97M-V": {"on_each_member's_sign": {"agree": 3, "disagree": 0}, "on_each_pair's_order": {"agree": 2, "disagree": 0, "too_close_to_tell": 1}, "mean_difference": -2.77, "mean_absolute_difference_as_percent_of_the_mean_size": 3.6, "mean_absolute_difference_in_changes_between_members_as_percent_of_their_mean_size": 8.3}, "r²SCAN-D4 against ωB97M-V": {"on_each_member's_sign": {"agree": 3, "disagree": 0}, "on_each_pair's_order": {"agree": 2, "disagree": 0, "too_close_to_tell": 1}, "mean_difference": -10.1, "mean_absolute_difference_as_percent_of_the_mean_size": 11.5, "mean_absolute_difference_in_changes_between_members_as_percent_of_their_mean_size": 3.2}, "LC-ωPBE-D3(BJ) against ωB97M-V": {"on_each_member's_sign": {"agree": 3, "disagree": 0}, "on_each_pair's_order": {"agree": 2, "disagree": 0, "too_close_to_tell": 1}, "mean_difference": 4.63, "mean_absolute_difference_as_percent_of_the_mean_size": 5.3, "mean_absolute_difference_in_changes_between_members_as_percent_of_their_mean_size": 11.7}, "ωB97M-V in C-PCM against ωB97M-V": {"on_each_member's_sign": {"agree": 3, "disagree": 0}, "on_each_pair's_order": {"agree": 2, "disagree": 0, "too_close_to_tell": 1}, "mean_difference": 1.77, "mean_absolute_difference_as_percent_of_the_mean_size": 5.5, "mean_absolute_difference_in_changes_between_members_as_percent_of_their_mean_size": 10.1}}}, {"quantity": "the path's highest free energy above the separate reactants at 25 °C, in kJ/mol", "methods_and_checks": ["Each cluster is a free molecule, whose name gives the bond that breaks after a dash, or as atoms 1 and 2 of its SMILES, and one step's rate isn't a film's etch rate. The functionals' values are def2-TZVPD single points by PySCF 2.15.1, in SMD water unless another continuum is named, on B3LYP-D4's structures, which a learned potential proposed, and with B3LYP-D4's vibrations. Any CCSD(T) is Psi4 1.11's DLPNO, with MP2's correction to the basis limit and ωB97M-V's solvation. The separate reactants are the cluster alone, and the etchant with its waters, each at 1 mol/L but for water, which is pure. Every method's barrier is along the path whose top is the lowest found by ωB97M-V, though it may start from a minimum beside that path, and every method's highest free energy is on that same path, which needn't be the lowest by the other methods. These calculations missed their check against measurements. ωB97M-V's barriers are 13 kJ/mol (17%) off on average for molecules in water, and order 49 of 53 clearly different pairs rightly, but its differences are about as far off as the measured ones are large. Against films' etch rates it's 27 kJ/mol (30%) off for Si, Ge and their compounds, and 44 (54%) too low for metals' oxides. It orders only 24 of 35 clear pairs of films rightly, and wrongly makes nitride faster than silica in dilute HF, and Ge slower than Si in H₂O₂."], "members": [{"member": "Si(OH)₃–OSiH₃", "ωB97M-V": 56.1, "PBE0-D3(BJ)": 54.6, "r²SCAN-D4": 45.8, "LC-ωPBE-D3(BJ)": 58.1, "ωB97M-V in C-PCM": 60.8}, {"member": "Si(OH)₃–NHSiH₃", "ωB97M-V": 54.4, "PBE0-D3(BJ)": 55.0, "r²SCAN-D4": 46.0, "LC-ωPBE-D3(BJ)": 54.7, "ωB97M-V in C-PCM": 59.6}, {"member": "Si(OH)₃–CH₂SiH₃", "ωB97M-V": 151.1, "PBE0-D3(BJ)": 143.7, "r²SCAN-D4": 139.6, "LC-ωPBE-D3(BJ)": 162.7, "ωB97M-V in C-PCM": 146.5}], "agreement": {"margin": 4.0, "all methods": {"on_each_member's_sign": {"agree": 3, "disagree": 0}, "on_each_pair's_order": {"agree": 2, "disagree": 0, "too_close_to_tell": 1}}, "PBE0-D3(BJ) against ωB97M-V": {"on_each_member's_sign": {"agree": 3, "disagree": 0}, "on_each_pair's_order": {"agree": 2, "disagree": 0, "too_close_to_tell": 1}, "mean_difference": -2.77, "mean_absolute_difference_as_percent_of_the_mean_size": 3.6, "mean_absolute_difference_in_changes_between_members_as_percent_of_their_mean_size": 8.3}, "r²SCAN-D4 against ωB97M-V": {"on_each_member's_sign": {"agree": 3, "disagree": 0}, "on_each_pair's_order": {"agree": 2, "disagree": 0, "too_close_to_tell": 1}, "mean_difference": -10.1, "mean_absolute_difference_as_percent_of_the_mean_size": 11.5, "mean_absolute_difference_in_changes_between_members_as_percent_of_their_mean_size": 3.2}, "LC-ωPBE-D3(BJ) against ωB97M-V": {"on_each_member's_sign": {"agree": 3, "disagree": 0}, "on_each_pair's_order": {"agree": 2, "disagree": 0, "too_close_to_tell": 1}, "mean_difference": 4.63, "mean_absolute_difference_as_percent_of_the_mean_size": 5.3, "mean_absolute_difference_in_changes_between_members_as_percent_of_their_mean_size": 11.7}, "ωB97M-V in C-PCM against ωB97M-V": {"on_each_member's_sign": {"agree": 3, "disagree": 0}, "on_each_pair's_order": {"agree": 2, "disagree": 0, "too_close_to_tell": 1}, "mean_difference": 1.77, "mean_absolute_difference_as_percent_of_the_mean_size": 5.5, "mean_absolute_difference_in_changes_between_members_as_percent_of_their_mean_size": 10.1}}}]}